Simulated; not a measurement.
{"property": "segregation of a dopant, solute or vacancy to a planar fault", "host": "InAs", "host_structure": "zinc-blende", "fault": "coherent twin boundary on (1 1 1)", "guest": "Se on a site of As, at a charge of +1", "series": ["Guests on sites of As at the coherent twin boundary on (1 1 1) in zinc-blende InAs"], "definition": "A segregation energy is that of the cell with the guest at a site, less that with it at the reference, 8.4 Å from the fault's middle. A negative one means that the fault binds the guest. The twin is a rotated one, which keeps the crystal's polarity. The cell has a uniform background of opposite charge, and no free carriers. The record is for this charge alone, which needn't be the stable one. The fault is polar: in r²SCAN an electron's potential energy steps by +0.012 eV across it, as the height rises towards the cation face. So a positive guest lies 0.012 eV higher anywhere below the fault, until free carriers screen the step. Its energies are shifted to count from the crystal on the other side, with the repeated cell's own field taken out. Every method takes r²SCAN's step, so they agree more than they otherwise would.", "method": "r²SCAN in our DFT code, with plane waves and PAW, in a fixed periodic cell of 240 sites, in which the faults lie 18 Å apart and the guest 15.0 Å from its images. The learned potential PET-MAD, which knows no charge, relaxed 20 starts, with the guest or its neighbours pushed off each site. r²SCAN relaxed every atom, from each ideal site, shaken and without symmetry. The plane waves faded out smoothly about a cutoff of 450 eV, with Gaussian smearing of 0.01 eV, and energies are taken to zero width. The k-mesh was 2×2×1, shifted off Γ. Our DFT code's search for lower electronic states ran on each final structure, and included magnetic ones. HSE06 and PBEsol repeated the main sites as single points on r²SCAN's structures, at 300 and 300 eV. The structures were scaled by 0.996 for PBEsol, which brings the pure host to that functional's own volume. As one of a random few per cent, r²SCAN's single points were repeated in VASP 6.6.1, at 520 eV and from our DFT code's moments. There is no spin–orbit coupling, and no vibration or temperature. Neighbours are listed out to 3.23 Å, or to 1.22 times the nearest one's distance if that is more.", "known_errors": "No segregation energy has been checked against a measurement. Wider or longer cells moved ten guests' energies by 0.003 eV (3%) on average, and at most by 0.019. A search with about three times the starts, and harder shakes, changed one of 32 cases drawn at random by over 0.01 eV: an interstitial H, by 0.08. None of those guests had a lone pair.", "segregation_energy_on_the_site_nearest_the_fault's_middle_eV": {"r2SCAN": -0.015, "HSE06": -0.013, "PBEsol": -0.016, "r2SCAN in VASP": -0.015}, "agreement": "The methods agree on the sign. They span 0.003, or 20% of their mean size.", "sites": [{"height_ang": 1.33, "segregation_energy_eV": {"r2SCAN": -0.015, "HSE06": -0.013, "PBEsol": -0.016, "r2SCAN in VASP": -0.015}, "r2SCAN": {"without_the_guest": {"stacking": "hexagonal", "neighbours_ang": "3 In at 2.645, 1 In at 2.654", "bader_charge_e": -0.85}, "neighbours_ang": "3 In at 2.761, 1 In at 2.771", "move_off_the_site_ang": 0.0, "bader_charge_e": -0.88, "gap_on_a_mesh_that_misses_the_band_edges_eV": 1.1}}, {"height_ang": -2.21, "segregation_energy_eV": {"r2SCAN": 0.007, "HSE06": 0.008, "PBEsol": 0.006, "r2SCAN in VASP": 0.007}, "r2SCAN": {"without_the_guest": {"stacking": "cubic", "neighbours_ang": "4 In at 2.647", "bader_charge_e": -0.85}, "neighbours_ang": "4 In at 2.763", "move_off_the_site_ang": 0.0, "bader_charge_e": -0.88, "gap_on_a_mesh_that_misses_the_band_edges_eV": 1.1}}, {"height_ang": 4.85, "segregation_energy_eV": {"r2SCAN": 0.001}, "r2SCAN": {"without_the_guest": {"stacking": "cubic", "neighbours_ang": "4 In at 2.645", "bader_charge_e": -0.84}, "neighbours_ang": "4 In at 2.762", "move_off_the_site_ang": 0.0, "bader_charge_e": -0.88, "gap_on_a_mesh_that_misses_the_band_edges_eV": 1.1}}, {"height_ang": -5.74, "segregation_energy_eV": {"r2SCAN": 0.013}, "r2SCAN": {"without_the_guest": {"stacking": "cubic", "neighbours_ang": "4 In at 2.645", "bader_charge_e": -0.84}, "neighbours_ang": "4 In at 2.762", "move_off_the_site_ang": 0.0, "bader_charge_e": -0.88, "gap_on_a_mesh_that_misses_the_band_edges_eV": 1.09}}, {"height_ang": 8.38, "role": "the reference", "stands_at_eV": 0.0, "r2SCAN": {"without_the_guest": {"stacking": "cubic", "neighbours_ang": "4 In at 2.645", "bader_charge_e": -0.84}, "neighbours_ang": "4 In at 2.762", "move_off_the_site_ang": 0.0, "bader_charge_e": -0.88, "gap_on_a_mesh_that_misses_the_band_edges_eV": 1.1}}], "clean_fault_r2SCAN": {"energy_mJ_per_m2": 13.7, "expansion_along_the_normal_ang": 0.008, "volume_for_each_site_ang3": 28.51}, "perfect_crystal_r2SCAN": {"space_group": "F-43m (216)", "unstrained_cell_to_which_the_indices_refer": {"a_ang": 6.109, "b_ang": 6.109, "c_ang": 6.109, "alpha": 90.0, "beta": 90.0, "gamma": 90.0}, "bulk_modulus_at_fixed_shape_and_sites_GPa": 57, "unstrained_gap_eV": 0.09}, "structures_r2SCAN": {"about": "The atoms are those nearest the guest, in Å from it, with z along the fault's normal.", "cell_ang": [[12.959, -7.482, 0.0], [0.0, 14.964, 0.0], [0.0, 0.0, 35.287]], "at_a_height_of_1.33_ang": ["Se 0.000 0.000 0.000", "In -2.254 1.302 0.918", "In 2.255 1.302 0.919", "In 0.000 -2.605 0.919", "In 0.001 0.001 -2.771", "As 0.001 -2.482 3.540", "As -2.149 1.241 3.539", "As 2.150 1.241 3.540", "As -2.179 -3.737 -0.012", "As -4.326 -0.018 -0.012", "As 2.148 3.756 -0.012", "As 4.327 -0.018 -0.012", "As 2.180 -3.738 -0.012", "As -2.147 3.757 -0.012", "As 0.001 -2.513 -3.536", "As -2.176 1.257 -3.536", "As 2.177 1.257 -3.536"], "at_the_reference": ["Se 0.000 0.000 0.000", "In 2.254 1.301 0.923", "In -2.254 1.301 0.923", "In 0.000 -2.603 0.923", "In 0.000 0.000 -2.764", "As 2.150 3.754 -0.013", "As 4.326 -0.015 -0.013", "As -2.176 -3.739 -0.013", "As 2.177 -3.739 -0.013", "As -4.326 -0.015 -0.013", "As 2.149 1.241 3.544", "As 0.000 -2.482 3.544", "As -2.150 1.241 3.544", "As -2.150 3.755 -0.013", "As -2.176 -1.256 -3.525", "As 2.176 -1.256 -3.525", "As 0.000 2.513 -3.525"]}, "run_times": ["r²SCAN relaxation of the perfect crystal, in our DFT code (2 atoms): 10 s on 8 vCPUs (AMD EPYC).", "r²SCAN relaxation of a fault, with single points of it and of the perfect crystal, in our DFT code, 2 runs (20 to 40 atoms): 141 to 866 s each on 16 vCPUs (AMD EPYC, Intel Xeon).", "a search of a guest's sites and forms on the learned potential PET-MAD (240 atoms): 97 s on 16 vCPUs (AMD EPYC).", "r²SCAN runs of the wide cell without a guest, in our DFT code, 2 runs (240 atoms): 160 to 528 s each on 16 vCPUs (AMD EPYC, AMD EPYC 9755).", "r²SCAN relaxation and single point of a guest at one site, in our DFT code (240 atoms): 36 s on one H100.", "r²SCAN relaxation and single point of a guest at one site, in our DFT code, 4 runs (240 atoms): 673 to 1,882 s each on 32 vCPUs (AMD EPYC, Intel Xeon).", "HSE06 single points on r²SCAN's structures, in our DFT code (240 atoms): 149 s on one H100.", "PBEsol search for the perfect crystal's volume, in our DFT code (2 atoms): 4 s on 8 vCPUs (AMD EPYC).", "PBEsol single points on r²SCAN's structures, in our DFT code, 3 runs (240 atoms): 668 to 1,040 s each on 16 vCPUs (AMD EPYC 9755)."]}